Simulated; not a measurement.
{"series": "Wet etching by HO₂⁻, as an oxidant, with 3 further water molecules: Si–H, with OH or GeH₃ on the centre", "what_changes": "the number of GeH₃ groups on the centre", "about": "These values are gathered from the members' own records, and the series may have further members that aren't given here. A pair of members is compared in the methods that have both. The methods disagree on it if two put it in opposite orders, each by more than any stated margin, and it's otherwise too close to tell if one is within that margin. Signs are counted likewise. A percentage is null where the mean size is within the margin. Agreement between methods doesn't show that they're right.", "quantities": [{"quantity": "the free-energy barrier at 25 °C, in kJ/mol, as the largest rise from the separate reactants, their complex or an intermediate", "methods_and_checks": ["Each cluster is a free molecule, whose name gives the bond that breaks after a dash, or as atoms 1 and 2 of its SMILES, and one step's rate isn't a film's etch rate. The functionals' values are def2-TZVPD single points by PySCF 2.15.1, in SMD water unless another continuum is named, on B3LYP-D4's structures, which a learned potential proposed, and with B3LYP-D4's vibrations. Any CCSD(T) is Psi4 1.11's DLPNO, with MP2's correction to the basis limit and ωB97M-V's solvation. The separate reactants are the cluster alone, and the etchant with its waters, each at 1 mol/L but for water, which is pure. Every method's barrier is along the path whose top is the lowest found by ωB97M-V, though it may start from a minimum beside that path, and every method's highest free energy is on that same path, which needn't be the lowest by the other methods. These calculations missed their check against measurements. ωB97M-V's barriers are 13 kJ/mol (17%) off on average for molecules in water, and order 49 of 53 clearly different pairs rightly, but its differences are about as far off as the measured ones are large. Against films' etch rates it's 27 kJ/mol (30%) off for Si, Ge and their compounds, and 44 (54%) too low for metals' oxides. It orders only 24 of 35 clear pairs of films rightly, and wrongly makes nitride faster than silica in dilute HF, and Ge slower than Si in H₂O₂.", "In our oxidations by peroxides, ωB97M-V is on average 14 kJ/mol (about 12% of the barrier) above CCSD(T) at 100 highest saddles whose O–O is over 1.7 Å, by up to 49, but on average level with it at 292 shorter ones. So a barrier with a long O–O is probably too high, and its choice between two mechanisms with unlike O–O lengths is unreliable.", "The products' complex is the lowest oxidised form that was found, which may lie further steps beyond the last saddle."], "members": [{"member": "Si(OH)₃–H", "note": "Oxidation in several steps.", "ωB97M-V": 69.1, "PBE0-D3(BJ)": 54.4, "r²SCAN-D4": 29.4, "LC-ωPBE-D3(BJ)": 93.9, "CCSD(T)": 54.6, "ωB97M-V in C-PCM": 62.7}, {"member": "Si(GeH₃)(OH)₂–H", "note": "Oxidation in several steps.", "ωB97M-V": 62.3, "PBE0-D3(BJ)": 51.9, "r²SCAN-D4": 32.5, "LC-ωPBE-D3(BJ)": 89.2, "ωB97M-V in C-PCM": 59.0}, {"member": "Si(GeH₃)₂(OH)–H", "note": "Oxidation in several steps.", "ωB97M-V": 70.0, "PBE0-D3(BJ)": 56.5, "r²SCAN-D4": 37.6, "LC-ωPBE-D3(BJ)": 95.7, "ωB97M-V in C-PCM": 70.0}, {"member": "Si(GeH₃)₃–H", "note": "Oxidation in several steps.", "ωB97M-V": 107.5, "PBE0-D3(BJ)": 92.0, "r²SCAN-D4": 58.2, "LC-ωPBE-D3(BJ)": 136.2, "ωB97M-V in C-PCM": 99.2}], "agreement": {"margin": 4.0, "all methods": {"on_each_member's_sign": {"agree": 4, "disagree": 0}, "on_each_pair's_order": {"agree": 4, "disagree": 0, "too_close_to_tell": 2}}, "PBE0-D3(BJ) against ωB97M-V": {"on_each_member's_sign": {"agree": 4, "disagree": 0}, "on_each_pair's_order": {"agree": 4, "disagree": 0, "too_close_to_tell": 2}, "mean_difference": -13.5, "mean_absolute_difference_as_percent_of_the_mean_size": 17.5, "mean_absolute_difference_in_changes_between_members_as_percent_of_their_mean_size": 12.1}, "r²SCAN-D4 against ωB97M-V": {"on_each_member's_sign": {"agree": 4, "disagree": 0}, "on_each_pair's_order": {"agree": 4, "disagree": 0, "too_close_to_tell": 2}, "mean_difference": -37.8, "mean_absolute_difference_as_percent_of_the_mean_size": 48.9, "mean_absolute_difference_in_changes_between_members_as_percent_of_their_mean_size": 48.2}, "LC-ωPBE-D3(BJ) against ωB97M-V": {"on_each_member's_sign": {"agree": 4, "disagree": 0}, "on_each_pair's_order": {"agree": 5, "disagree": 0, "too_close_to_tell": 1}, "mean_difference": 26.5, "mean_absolute_difference_as_percent_of_the_mean_size": 34.3, "mean_absolute_difference_in_changes_between_members_as_percent_of_their_mean_size": 9.5}, "ωB97M-V in C-PCM against ωB97M-V": {"on_each_member's_sign": {"agree": 4, "disagree": 0}, "on_each_pair's_order": {"agree": 4, "disagree": 0, "too_close_to_tell": 2}, "mean_difference": -4.5, "mean_absolute_difference_as_percent_of_the_mean_size": 5.8, "mean_absolute_difference_in_changes_between_members_as_percent_of_their_mean_size": 20.5}}}, {"quantity": "the path's highest free energy above the separate reactants at 25 °C, in kJ/mol", "methods_and_checks": ["Each cluster is a free molecule, whose name gives the bond that breaks after a dash, or as atoms 1 and 2 of its SMILES, and one step's rate isn't a film's etch rate. The functionals' values are def2-TZVPD single points by PySCF 2.15.1, in SMD water unless another continuum is named, on B3LYP-D4's structures, which a learned potential proposed, and with B3LYP-D4's vibrations. Any CCSD(T) is Psi4 1.11's DLPNO, with MP2's correction to the basis limit and ωB97M-V's solvation. The separate reactants are the cluster alone, and the etchant with its waters, each at 1 mol/L but for water, which is pure. Every method's barrier is along the path whose top is the lowest found by ωB97M-V, though it may start from a minimum beside that path, and every method's highest free energy is on that same path, which needn't be the lowest by the other methods. These calculations missed their check against measurements. ωB97M-V's barriers are 13 kJ/mol (17%) off on average for molecules in water, and order 49 of 53 clearly different pairs rightly, but its differences are about as far off as the measured ones are large. Against films' etch rates it's 27 kJ/mol (30%) off for Si, Ge and their compounds, and 44 (54%) too low for metals' oxides. It orders only 24 of 35 clear pairs of films rightly, and wrongly makes nitride faster than silica in dilute HF, and Ge slower than Si in H₂O₂.", "In our oxidations by peroxides, ωB97M-V is on average 14 kJ/mol (about 12% of the barrier) above CCSD(T) at 100 highest saddles whose O–O is over 1.7 Å, by up to 49, but on average level with it at 292 shorter ones. So a barrier with a long O–O is probably too high, and its choice between two mechanisms with unlike O–O lengths is unreliable.", "The products' complex is the lowest oxidised form that was found, which may lie further steps beyond the last saddle."], "members": [{"member": "Si(OH)₃–H", "ωB97M-V": 69.1, "PBE0-D3(BJ)": 52.1, "r²SCAN-D4": 23.8, "LC-ωPBE-D3(BJ)": 93.9, "CCSD(T)": 54.6, "ωB97M-V in C-PCM": 59.3}, {"member": "Si(GeH₃)(OH)₂–H", "ωB97M-V": 62.3, "PBE0-D3(BJ)": 47.8, "r²SCAN-D4": 25.1, "LC-ωPBE-D3(BJ)": 89.2, "ωB97M-V in C-PCM": 50.7}, {"member": "Si(GeH₃)₂(OH)–H", "ωB97M-V": 69.0, "PBE0-D3(BJ)": 51.2, "r²SCAN-D4": 30.2, "LC-ωPBE-D3(BJ)": 95.7, "ωB97M-V in C-PCM": 61.3}, {"member": "Si(GeH₃)₃–H", "ωB97M-V": 107.5, "PBE0-D3(BJ)": 92.0, "r²SCAN-D4": 58.2, "LC-ωPBE-D3(BJ)": 136.2, "ωB97M-V in C-PCM": 99.2}], "agreement": {"margin": 4.0, "all methods": {"on_each_member's_sign": {"agree": 4, "disagree": 0}, "on_each_pair's_order": {"agree": 3, "disagree": 0, "too_close_to_tell": 3}}, "PBE0-D3(BJ) against ωB97M-V": {"on_each_member's_sign": {"agree": 4, "disagree": 0}, "on_each_pair's_order": {"agree": 4, "disagree": 0, "too_close_to_tell": 2}, "mean_difference": -16.2, "mean_absolute_difference_as_percent_of_the_mean_size": 21.0, "mean_absolute_difference_in_changes_between_members_as_percent_of_their_mean_size": 8.4}, "r²SCAN-D4 against ωB97M-V": {"on_each_member's_sign": {"agree": 4, "disagree": 0}, "on_each_pair's_order": {"agree": 4, "disagree": 0, "too_close_to_tell": 2}, "mean_difference": -42.6, "mean_absolute_difference_as_percent_of_the_mean_size": 55.4, "mean_absolute_difference_in_changes_between_members_as_percent_of_their_mean_size": 31.5}, "LC-ωPBE-D3(BJ) against ωB97M-V": {"on_each_member's_sign": {"agree": 4, "disagree": 0}, "on_each_pair's_order": {"agree": 5, "disagree": 0, "too_close_to_tell": 1}, "mean_difference": 26.8, "mean_absolute_difference_as_percent_of_the_mean_size": 34.8, "mean_absolute_difference_in_changes_between_members_as_percent_of_their_mean_size": 8.8}, "ωB97M-V in C-PCM against ωB97M-V": {"on_each_member's_sign": {"agree": 4, "disagree": 0}, "on_each_pair's_order": {"agree": 5, "disagree": 0, "too_close_to_tell": 1}, "mean_difference": -9.35, "mean_absolute_difference_as_percent_of_the_mean_size": 12.1, "mean_absolute_difference_in_changes_between_members_as_percent_of_their_mean_size": 9.7}}}]}